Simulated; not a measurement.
{"formula": "Ca3Sn2", "space_group": "P4_32_12", "property": "effective masses", "method": {"name": "r²SCAN without spin–orbit coupling or phonons, as the bare bands' conductivity masses, averaged over each edge's carriers at 300 K", "program": "The DFT code and BoltzTraP2 26.3.1", "known_error": "In our tests against HSE06 with spin–orbit coupling, r²SCAN's mean masses were 8% off for the electrons of 12 semiconductors and 13% off for the holes of nine, which were mostly too light."}, "notes": ["A carrier's mass is the harmonic mean over directions.", "The distance to the next band is the least at one k-point, among the states within 0.1 eV of the edge.", "Spin–orbit coupling on its heavy atoms can change the masses markedly.", "Coordinates of k are in the reciprocal axes of the conventional cell."], "caution": "The crystal's structure or ground state is in some doubt; see the notes after the results.", "structure": {"cell": {"a": 6.118, "c": 16.172}, "sites": [["Ca", "4a", 0.1708, 0.1708, 0], ["Ca", "8b", 0.0957, 0.3489, 0.3875], ["Sn", "8b", 0.0978, 0.1861, 0.8009]], "relaxed_in": "r²SCAN", "starting_structure": "a guess, made by putting other elements into another crystal's structure, and relaxing or resizing it with learned potentials"}, "values": {"electron_mass_mₑ": 0.51, "electron_masses_by_direction_mₑ": {"in the ab plane": 0.47, "along c": 0.61}, "electron_density_of_states_mass_mₑ": 1.1, "effective_density_of_conduction_states_at_300_K_per_cm3": 2.9e+19, "conduction_bottom_at": "near k = (0.19, 0, 0)", "distance_to_the_next_conduction_band_eV": 0.13, "hole_mass_mₑ": 0.8, "hole_masses_by_direction_mₑ": {"in the ab plane": 0.79, "along c": 0.82}, "hole_density_of_states_mass_mₑ": 2.7, "effective_density_of_valence_states_at_300_K_per_cm3": 1.1e+20, "valence_top_at": "near k = (0.43, 0.43, 0.33)", "distance_to_the_next_valence_band_eV": 0.0}, "ground_state": {"method": "r²SCAN", "program": "dft", "energy_above_hull_meV_per_atom": 30, "magnetic_order": "none"}, "notes_on_the_results": {"notes": ["The remaining notes are on the crystal's structure and ground state.", "In r²SCAN, a gap as narrow as this crystal's is often half the real one, or less."]}, "run_times": {"this_property": ["r²SCAN single point with band energies, 6 runs (20 atoms, 36 k-points): from 23 s (bands at 18 k-points) to 4.1 min (bands at 320 k-points) on 16 vCPUs (Intel Xeon), summing to 14 min.", "r²SCAN single point with band energies (20 atoms, 36 k-points, bands at 2 k-points): 38 s on 4 vCPUs (Intel Xeon).", "BoltzTraP2, band interpolation and Boltzmann transport (20 atoms, 9 bands, 580 irreducible k-points): 11 s on 4 vCPUs (AMD EPYC).", "Together these used 3.7 vCPU-hours."]}}